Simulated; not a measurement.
{"formula": "Na4OAt2", "space_group": "I4/mmm", "property": "relaxed structure and formation energy", "method": {"name": "r²SCAN+rVV10", "program": "our DFT code", "known_error": "On compounds with a large volume per atom in our tests, it missed measured formation enthalpies by 0.06 eV per atom and volumes by 1.7% on average."}, "notes": ["A learned potential took the relaxation's first steps, and DFT finished it. No distortion of lower symmetry was looked for, except any that an order of spins or orbitals brings, so the crystal may be unstable against one.", "The values with spin–orbit coupling rest on a further run, with no atom moved. All the others leave it out. In our tests on six compounds, our DFT code and VASP differed by 0.01 eV per atom on average in the coupling's effect on the formation energy.", "The hull is built from a list of measured and predicted phases of these elements, in the same method. Most of those were relaxed by a learned potential and then loosely by DFT, which in a few left the potential's cell as it was.", "A label such as Na1 counts that element's sites, in the structure's order.", "The formation energy is relative to bcc Na, O₂ molecules and solid At₂ (a calculated form, as the solid has never been made).", "Our list of phases has no other structure of this formula, so none was compared.", "Nearly all the compounds of At from which the hull is built are copies of like elements' compounds, so a missing competing phase is likelier than usual.", "Spin–orbit coupling, left out unless a result names it, is strong in At. In our r²SCAN tests it raised four astatides' formation energies by 0.2 eV per At atom, lowered KAtF₄'s by as much, and narrowed the astatides' gaps by up to 0.9 eV.", "Astatine has no stable isotope, so this crystal is radioactive.", "The gap in r²SCAN+rVV10 is typically 20 to 30% too narrow, by our tests.", "With spin–orbit coupling a gap in r²SCAN+rVV10 is usually too narrow, so it needn't be nearer the real one than the gap without."], "structure": {"cell": {"a": 4.677, "c": 16.244}, "sites": [["Na", "4c", 0, 0.5, 0], ["Na", "4e", 0, 0, 0.1386], ["O", "2a", 0, 0, 0], ["At", "4e", 0, 0, 0.3463]], "relaxed_in": "r²SCAN+rVV10", "before_relaxation": {"source": "a guess, made by putting other elements into another crystal's structure, with its cell estimated from like compounds, by learned potentials and a fit to DFT's volumes", "space_group": "I4/mmm", "cell": {"a": 4.735, "c": 16.523}, "sites": [["Na", "4c", 0, 0.5, 0], ["Na", "4e", 0, 0, 0.1355], ["O", "2a", 0, 0, 0], ["At", "4e", 0, 0, 0.3428]]}}, "values": {"formation_energy_eV_per_atom": -1.342, "energy_above_hull_meV_per_atom": 0, "band_gap_eV": 2.35, "gap_is_direct": true, "least_direct_gap_eV": 2.35, "density_g_per_cm3": 4.93, "volume_Å3_per_atom": 25.39, "magnetic_order": "none", "formation_energy_with_spin_orbit_eV_per_atom": -1.274, "band_gap_with_spin_orbit_eV": 2.16, "least_direct_gap_with_spin_orbit_eV": 2.16, "dimensions_of_bonding": 3, "is_polar": false, "nearest_neighbours_Å": {"Na–O": 2.25, "Na–At": 3.32}, "neighbours": {"Na1": "2 O at 2.34 Å (180° apart), 8 Na (4 at 3.25 and 4 at 3.31 Å) and 4 At at 3.42 Å [NaO₂At₄ octahedron, angles 86 to 94°]", "Na2": "1 O at 2.25 Å, 4 Na at 3.25 Å and 5 At (4 at 3.32 and 1 at 3.37 Å) [NaOAt₅ octahedron, angles 86 to 94°]", "O": "6 Na (2 at 2.25 and 4 at 2.34 Å)", "At": "9 Na (4 at 3.32, 1 at 3.37 and 4 at 3.42 Å)"}, "lowest_mixture_of_other_formulas": [{"formula": "Na7O2At3", "space_group": "I4/mmm", "share_of_atoms": 0.857, "formation_energy_eV_per_atom": -1.345, "structure_is_by_analogy": true}, {"formula": "NaAt", "space_group": "Fm-3m", "share_of_atoms": 0.143, "formation_energy_eV_per_atom": -1.26, "structure_is_by_analogy": true}], "energy_above_that_mixture_meV_per_atom": -9}, "notes_on_the_results": {"notes": ["The relaxed crystal is itself among the listed phases, one built by analogy with a form of Na₄OI₂.", "No moments survive from a start with parallel spins.", "The band gap is direct, at Γ."]}, "run_times": {"relaxation_and_ground_state": ["The learned potential PET-MAD, first guess at the structure, which DFT may not use (7 atoms): 7 s on 4 vCPUs (AMD EPYC).", "Our DFT code, r²SCAN+rVV10 single point, 3 runs (7 atoms): from 5 s (36 k-points) to 16 s (75 k-points, spin-polarised) on 4 vCPUs (AMD EPYC), summing to 30 s.", "Our DFT code, r²SCAN+rVV10 relaxation (7 atoms, 75 k-points, 12 steps): 51 s on 4 vCPUs (AMD EPYC).", "Our DFT code, r²SCAN+rVV10 single point with band energies, 2 runs (7 atoms, 75 k-points): 7 s (bands at 3 k-points) and 10 s (bands at 54 k-points) on 4 vCPUs (AMD EPYC).", "Our DFT code, r²SCAN+rVV10+SOC single point with band energies (7 atoms, 36 k-points, bands at 6 k-points): 23 s on 4 vCPUs (AMD EPYC).", "Our DFT code, r²SCAN+rVV10+SOC single point with band energies (7 atoms, 36 k-points, with a search for the band edges over many further k-points): 43 s on 16 vCPUs (AMD EPYC).", "Together these used 20 vCPU-minutes."]}}